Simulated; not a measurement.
{"material": "Fm-3m NbC(100) on Fm-3m PbS(100)", "family": "metals on semiconductors and insulators", "design": {"substrate": "PbS", "film": "NbC", "fit": 1}, "method": "One abrupt interface between two stoichiometric slabs in vacuum, at 0 K, with the film strained to the substrate. Indices are on the axes of each space group's standard setting. Each crystal was relaxed beforehand in r²SCAN+rVV10 in VASP. The learned potential PET-MAD ranked its faces and endings, and with D3 chose the arrangement, and but for magnetic metals and some other magnets set the film's thinning and inner displacements and each slab's far face, which DFT holds as they are. r²SCAN+rVV10 in our DFT code (PAW, 480 eV, dipole correction) relaxed up to 6 Å on each side of the interface, and the same atoms of each slab alone, for up to three pairs of endings. The values are those of the pair with the highest work of separation less the cost of its two cuts, which is the potential's less what the bare slabs gain in DFT. Band edges are those of the unstrained bulk crystals in HSE06, plus any spin–orbit shift, lined up by the atoms' potentials in each slab's middle, and followed to the interface along any field there. The spin–orbit shifts of PbS are HSE06's own, on that build. They're how far the whole zone's edges move, against the mean potential, when the coupling is turned on.", "check_against_measurements": {"summary": "The barriers were compared with published measurements on 249 pairs, whatever face was measured and with a pair's two barriers related by its measured gap, and were 0.45 eV off for electrons and 0.53 for holes (root mean square), with the largest misses on wide gaps. Their differences between two substrates under one metal beat predicting none, though for electrons only narrowly without the gaps of over 5 eV, but those between two metals on one substrate didn't: they were 0.44 eV off against 0.38, though 70% of those measured at 0.2 eV or more had the right sign. The works were compared with those of 62 pairs, mostly from liquid drops on ceramics or glass and then raised by 28% (the median by which the solid metals' calculated surface energies exceed their liquids' measured surface tensions), and were 0.76 J/m² too high on average, most of all on nitrides, SiC and diamond, and their differences were worse than predicting none (1.04 against 0.54 J/m²). The dipole is unchecked. Where two metals' barriers were calculated to differ by 0.65 eV or more, the measured difference was typically a third of that, so a ranking of metals is the calculation's, and may not hold in real contacts. The 25 electron barriers that were calculated at 0.6 eV or less, with 1.5 eV or more for holes, were 0.5 eV too low on average. About a fifth of the library was added after this comparison: most of its magnets, ordered alloys and semimetals, every crystal of over 24 atoms, and those with Pr, Nd or a noble gas. Eleven electron barriers with those metals, seven of them Cr's, were then 0.77 eV off, or 0.43 without Cr on BN, which was 2.2 eV too low. Three more were stopped unfinished.", "properties": {"electron barrier": {"bar": "missed, with an error in a change of substrate of 0.63 eV, against a bar of 0.40 and 1.31 for predicting no change", "least_change_taken_as_resolved": "0.65 eV"}, "hole barrier": {"bar": "missed, with an error in a change of substrate of 0.80 eV, against a bar of 0.40 and 1.71 for predicting no change", "least_change_taken_as_resolved": "0.8 eV"}}, "failed": {"a barrier's change between two metals on one substrate": "an error of 0.44 eV, against a bar of 0.40 and 0.38 for predicting no change", "work of separation": "an error in a change of 1.04 J/m², against a bar of 0.45 and 0.54 for predicting no change"}}, "known_limit": "Against measurements of liquid metals on crystals with a gap, this method's works of separation did worse than predicting no change. They are those of ideal, clean faces, and can be many times the measured ones, above all on diamond, SiC and nitrides. Our DFT code often warns that a k-mesh, which is shifted off Γ, lacks the crystal's symmetry. For 107 bulk crystals with that warning, the HSE06 gaps were within 0.1 eV of VASP's. Its effect on the slabs is untested.", "warnings": ["Nothing tests how far the two crystals would react in time, or whether this interface could be grown. Other faces, endings or oxygen contents can give very different values."], "caution": "Some of these results are doubtful; see the notes after them.", "substrate": {"formula": "PbS", "space_group": "Fm-3m", "lattice_lengths_A": [5.944, 5.944, 5.944], "face": "(100)", "cells_in_the_ending": 1, "outer_planes_before_relaxing": "PbS, PbS at 3.0 Å", "on_the_relaxed_bare_face": "each element's outermost atom lies at a depth of 0.0 Å for Pb and 0.0 Å for S", "hse06_gap_eV": 0.3, "r2scan_rvv10_gap_without_spin_orbit_coupling_eV": 0.59, "spin_orbit_coupling_included": true, "bare_ionisation_energy_eV": 4.4, "bare_electron_affinity_eV": 4.1}, "film": {"formula": "NbC", "space_group": "Fm-3m", "lattice_lengths_A": [4.475, 4.475, 4.475], "face": "(100)", "cells_in_the_ending": 1, "outer_planes_before_relaxing": "NbC, NbC at 2.2 Å", "on_the_relaxed_bare_face": "each element's outermost atom lies at a depth of 0.0 Å for C and 0.2 Å for Nb", "note": "The lattice lengths are the unstrained crystal's, and the bare levels the strained film's.", "bare_work_function_eV": 3.74}, "fit": "9 cells of NbC(100) on 5 of PbS(100), with [01-1] along [01-3], in 88.3 Å² and 188 atoms; the film is strained by −1.0% and −1.0% in the plane and +0.4% along its normal", "values": {"electron_barrier_eV": null, "hole_barrier_eV": null, "work_of_separation_J_per_m2": 0.72, "shortest_distance_across_A": 2.93, "interface_dipole_eV": null}, "standard_errors": {"electron_barrier_eV": null, "hole_barrier_eV": null, "interface_dipole_eV": null}, "definitions": {"electron_barrier_eV": "The substrate's conduction edge less the Fermi level.", "hole_barrier_eV": "The Fermi level less the substrate's valence edge.", "work_of_separation_J_per_m2": "The energy to part the interface into two relaxed slabs, with the film still strained.", "shortest_distance_across_A": "The shortest distance between an atom of the substrate and one of the film.", "interface_dipole_eV": "How far joining raises the film's levels against the substrate's, from where a common vacuum level puts them.", "standard_errors": "Rough allowances for tied endings, a field in a slab, charge in r²SCAN's bands or a semimetal's gap on the k-mesh. They aren't statistical, and leave out the method's own error."}, "search": ["the learned potential PET-MAD, with D3's dispersion, relaxed 32 placings, and has a work of separation of 0.68 J/m² for this one", "PbS ends, before relaxing and in one cell of its face, in PbS, PbS at 3.0 Å", "NbC ends, before relaxing and in one cell of its face, in NbC, NbC at 2.2 Å"], "other_endings": [], "bonding": "shortest distance across 2.93 Å (C–Pb, the film's atom first); contacts within 1.17 times their covalent radii and 0.7 Å of both atoms' shortest: Nb–S 4.5 per nm² at 3.01–3.13 Å, Nb–Pb 5.7 per nm² at 3.15–3.47 Å", "structure": {"cell_A": [[4.203, 8.407, 0.0], [-8.407, 4.203, 0.0], [0.0, 0.0, 48.0]], "symbols": "Pb S Pb S Pb S Pb S Pb S Pb S Pb S Pb S Pb S Pb S Pb S Pb S Pb S Pb S Pb S Pb S Pb S Pb S Pb S Pb S Pb S Pb S Pb S Pb S Pb S Pb S Pb S Pb S Pb S Pb S Pb S Pb S Pb S Pb S Pb S Pb S Pb S Pb S Pb S Pb S Nb C Nb C Nb C Nb C Nb C Nb C Nb C Nb C Nb C Nb C Nb C Nb C Nb C Nb C Nb C Nb C Nb C Nb C Nb C Nb C Nb C Nb C Nb C Nb C Nb C Nb C Nb C Nb C Nb C Nb C Nb C Nb C Nb C Nb C Nb C Nb C Nb C Nb C Nb C Nb C Nb C Nb C Nb C Nb C Nb C Nb C Nb C Nb C Nb C Nb C Nb C Nb C Nb C Nb C", "substrate_atoms": 80, "positions_from_the_learned_potential_A": [[-2.1, 6.31, 6.52], [-4.2, 4.21, 6.56], [-4.2, 4.2, 9.34], [-2.1, 6.3, 9.3], [-2.1, 6.3, 12.45], [-4.2, 4.2, 12.45], [-4.2, 4.2, 15.42], [-2.1, 6.3, 15.42], [-2.1, 6.3, 18.39], [-4.2, 4.2, 18.39], [-4.2, 4.2, 21.36], [-2.1, 6.3, 21.36], [-2.12, 6.35, 24.39], [-4.2, 4.2, 24.5], [-4.2, 4.19, 27.24], [-2.24, 6.46, 27.34], [-2.1, 10.51, 6.52], [-4.2, 8.41, 6.56], [-4.2, 8.4, 9.34], [-2.1, 10.51, 9.3], [-2.1, 10.51, 12.45], [-4.2, 8.41, 12.45], [-4.2, 8.41, 15.42], [-2.1, 10.51, 15.42], [-2.1, 10.51, 18.39], [-4.2, 8.41, 18.39], [-4.2, 8.41, 21.36], [-2.1, 10.51, 21.36], [-2.09, 10.46, 24.38], [-4.17, 8.41, 24.37], [-4.16, 8.55, 27.29], [-1.94, 10.36, 27.37], [-6.3, 6.31, 6.52], [-8.4, 4.21, 6.56], [-4.2, 12.61, 9.34], [-6.3, 6.3, 9.3], [-6.3, 6.3, 12.45], [0.0, 0.0, 12.45], [0.0, 0.0, 15.42], [-6.3, 6.3, 15.42], [-6.3, 6.3, 18.39], [0.0, 0.0, 18.39], [0.0, 0.0, 21.36], [-6.3, 6.3, 21.36], [-6.36, 6.3, 24.39], [0.01, 0.03, 24.38], [4.06, 8.46, 27.3], [-6.47, 6.16, 27.36], [2.11, 6.31, 6.52], [0.01, 4.21, 6.56], [0.0, 4.2, 9.34], [2.11, 6.3, 9.3], [2.1, 6.3, 12.45], [0.0, 4.2, 12.45], [0.0, 4.2, 15.42], [2.1, 6.3, 15.42], [2.1, 6.3, 18.39], [0.0, 4.2, 18.39], [0.0, 4.2, 21.36], [2.1, 6.3, 21.36], [2.1, 6.31, 24.33], [0.01, 4.18, 24.36], [0.15, 4.17, 27.3], [2.11, 6.29, 27.02], [-2.1, 2.1, 6.52], [0.01, 8.41, 6.56], [0.0, 8.4, 9.34], [-2.1, 2.1, 9.3], [-2.1, 2.1, 12.45], [0.0, 8.41, 12.45], [0.0, 8.41, 15.42], [-2.1, 2.1, 15.42], [-2.1, 2.1, 18.39], [0.0, 8.41, 18.39], [0.0, 8.41, 21.36], [-2.1, 2.1, 21.36], [-2.06, 2.12, 24.38], [-0.02, 8.41, 24.37], [-0.04, 8.26, 27.3], [-1.96, 2.25, 27.34], [-0.7, 7.75, 41.26], [-2.8, 7.05, 41.48], [-2.8, 7.05, 39.13], [-0.7, 7.75, 39.18], [-0.7, 7.75, 36.93], [-2.8, 7.05, 36.93], [-2.8, 7.06, 34.6], [-0.7, 7.75, 34.69], [-0.74, 7.79, 32.44], [-2.8, 7.03, 32.37], [-2.77, 7.0, 30.24], [-0.68, 7.75, 30.08], [-3.5, 2.15, 41.26], [-1.4, 9.85, 41.48], [-1.4, 9.85, 39.13], [-3.5, 2.14, 39.18], [-3.5, 2.15, 36.93], [-1.4, 9.85, 36.93], [-1.41, 9.85, 34.6], [-3.51, 2.14, 34.7], [-3.53, 2.13, 32.45], [-1.42, 9.87, 32.36], [-1.44, 9.91, 30.22], [-3.54, 2.14, 30.13], [-2.1, 4.95, 41.26], [-4.2, 4.25, 41.48], [-4.2, 4.25, 39.13], [-2.1, 4.95, 39.18], [-2.1, 4.95, 36.93], [-4.2, 4.25, 36.93], [-4.2, 4.24, 34.64], [-2.1, 4.95, 34.7], [-2.09, 4.93, 32.46], [-4.21, 4.25, 32.45], [-4.21, 4.25, 30.38], [-2.1, 4.91, 30.13], [2.1, 6.35, 41.26], [0.0, 5.65, 41.48], [0.0, 5.65, 39.13], [2.1, 6.35, 39.18], [2.1, 6.35, 36.93], [0.0, 5.65, 36.93], [-0.01, 5.64, 34.62], [2.1, 6.35, 34.72], [2.1, 6.35, 32.5], [-0.0, 5.66, 32.42], [0.01, 5.65, 30.36], [2.1, 6.35, 30.19], [-0.7, 0.75, 41.26], [1.4, 8.45, 41.48], [1.4, 8.45, 39.13], [-0.7, 0.74, 39.18], [-0.7, 0.74, 36.93], [1.4, 8.45, 36.93], [1.4, 8.46, 34.62], [-0.7, 0.74, 34.69], [-0.67, 0.78, 32.44], [1.41, 8.45, 32.42], [1.39, 8.43, 30.36], [-0.71, 0.72, 30.08], [0.7, 3.55, 41.26], [-1.4, 2.85, 41.48], [-1.4, 2.85, 39.13], [0.7, 3.55, 39.18], [0.7, 3.55, 36.93], [-1.4, 2.85, 36.93], [-1.41, 2.84, 34.6], [0.69, 3.54, 34.69], [0.67, 3.51, 32.44], [-1.43, 2.83, 32.37], [-1.46, 2.81, 30.24], [0.7, 3.57, 30.07], [-3.5, 9.15, 41.26], [-5.6, 8.45, 41.48], [-5.6, 8.45, 39.13], [-3.5, 9.15, 39.18], [-3.5, 9.15, 36.93], [-5.6, 8.45, 36.93], [-5.61, 8.45, 34.62], [-3.51, 9.15, 34.69], [-3.47, 9.12, 32.44], [-5.62, 8.45, 32.42], [-5.6, 8.47, 30.36], [-3.53, 9.15, 30.08], [-6.3, 3.55, 41.26], [-4.2, 11.25, 41.48], [-4.2, 11.25, 39.13], [-6.3, 3.55, 39.18], [-6.3, 3.55, 36.93], [-4.2, 11.25, 36.93], [-4.2, 11.25, 34.62], [-6.31, 3.55, 34.7], [-6.32, 3.56, 32.45], [-4.21, 11.24, 32.42], [-4.23, 11.26, 30.36], [-6.31, 3.58, 30.13], [-4.9, 6.35, 41.26], [-7.0, 5.65, 41.48], [-7.0, 5.65, 39.13], [-4.9, 6.35, 39.18], [-4.9, 6.35, 36.93], [-7.0, 5.65, 36.93], [-7.01, 5.66, 34.6], [-4.9, 6.35, 34.7], [-4.9, 6.36, 32.45], [-6.99, 5.66, 32.37], [-6.96, 5.68, 30.22], [-4.87, 6.35, 30.13]], "relaxed_positions_A": [[-2.1, 6.31, 6.52], [-4.2, 4.21, 6.56], [-4.2, 4.2, 9.34], [-2.1, 6.3, 9.3], [-2.1, 6.3, 12.45], [-4.2, 4.2, 12.45], [-4.2, 4.2, 15.42], [-2.1, 6.3, 15.42], [-2.1, 6.3, 18.39], [-4.2, 4.2, 18.39], [-4.2, 4.2, 21.36], [-2.1, 6.3, 21.36], [-2.1, 6.33, 24.39], [-4.2, 4.19, 24.48], [-4.2, 4.19, 27.26], [-2.19, 6.41, 27.31], [-2.1, 10.51, 6.52], [-4.2, 8.41, 6.56], [-4.2, 8.4, 9.34], [-2.1, 10.51, 9.3], [-2.1, 10.51, 12.45], [-4.2, 8.41, 12.45], [-4.2, 8.41, 15.42], [-2.1, 10.51, 15.42], [-2.1, 10.51, 18.39], [-4.2, 8.41, 18.39], [-4.2, 8.41, 21.36], [-2.1, 10.51, 21.36], [-2.09, 10.47, 24.38], [-4.18, 8.4, 24.36], [-4.13, 8.51, 27.27], [-1.96, 10.38, 27.36], [-6.3, 6.31, 6.52], [-8.4, 4.21, 6.56], [-4.2, 12.61, 9.34], [-6.3, 6.3, 9.3], [-6.3, 6.3, 12.45], [0.0, 0.0, 12.45], [0.0, 0.0, 15.42], [-6.3, 6.3, 15.42], [-6.3, 6.3, 18.39], [0.0, 0.0, 18.39], [0.0, 0.0, 21.36], [-6.3, 6.3, 21.36], [-6.33, 6.29, 24.39], [0.0, 0.01, 24.36], [4.09, 8.47, 27.28], [-6.42, 6.18, 27.34], [2.11, 6.31, 6.52], [0.01, 4.21, 6.56], [0.0, 4.2, 9.34], [2.11, 6.3, 9.3], [2.1, 6.3, 12.45], [0.0, 4.2, 12.45], [0.0, 4.2, 15.42], [2.1, 6.3, 15.42], [2.1, 6.3, 18.39], [0.0, 4.2, 18.39], [0.0, 4.2, 21.36], [2.1, 6.3, 21.36], [2.11, 6.3, 24.35], [0.01, 4.17, 24.35], [0.12, 4.14, 27.27], [2.12, 6.27, 27.09], [-2.1, 2.1, 6.52], [0.01, 8.41, 6.56], [0.0, 8.4, 9.34], [-2.1, 2.1, 9.3], [-2.1, 2.1, 12.45], [0.0, 8.41, 12.45], [0.0, 8.41, 15.42], [-2.1, 2.1, 15.42], [-2.1, 2.1, 18.39], [0.0, 8.41, 18.39], [0.0, 8.41, 21.36], [-2.1, 2.1, 21.36], [-2.06, 2.1, 24.39], [-0.01, 8.4, 24.36], [-0.05, 8.28, 27.28], [-1.99, 2.2, 27.32], [-0.71, 7.76, 41.29], [-2.82, 7.06, 41.51], [-2.82, 7.06, 39.16], [-0.71, 7.76, 39.21], [-0.71, 7.76, 36.96], [-2.82, 7.06, 36.96], [-2.8, 7.09, 34.66], [-0.7, 7.75, 34.73], [-0.76, 7.82, 32.52], [-2.83, 7.03, 32.43], [-2.79, 7.04, 30.31], [-0.69, 7.76, 30.11], [-3.52, 2.16, 41.29], [-1.41, 9.86, 41.51], [-1.42, 9.86, 39.16], [-3.52, 2.16, 39.21], [-3.52, 2.16, 36.96], [-1.41, 9.86, 36.96], [-1.43, 9.84, 34.66], [-3.52, 2.17, 34.75], [-3.54, 2.13, 32.51], [-1.41, 9.9, 32.43], [-1.45, 9.89, 30.28], [-3.53, 2.17, 30.22], [-2.12, 4.96, 41.29], [-4.22, 4.26, 41.51], [-4.22, 4.26, 39.16], [-2.12, 4.96, 39.21], [-2.12, 4.96, 36.96], [-4.22, 4.26, 36.96], [-4.22, 4.25, 34.7], [-2.13, 4.96, 34.75], [-2.06, 4.95, 32.51], [-4.21, 4.27, 32.47], [-4.21, 4.26, 30.41], [-2.12, 4.94, 30.24], [2.09, 6.36, 41.29], [-0.01, 5.66, 41.51], [-0.01, 5.66, 39.16], [2.09, 6.36, 39.21], [2.09, 6.36, 36.96], [-0.01, 5.66, 36.96], [-0.03, 5.65, 34.68], [2.09, 6.37, 34.76], [2.07, 6.33, 32.52], [-0.01, 5.68, 32.46], [-0.01, 5.66, 30.39], [2.09, 6.37, 30.31], [-0.71, 0.76, 41.29], [1.39, 8.46, 41.51], [1.39, 8.46, 39.16], [-0.71, 0.76, 39.21], [-0.71, 0.76, 36.96], [1.39, 8.46, 36.96], [1.37, 8.48, 34.68], [-0.72, 0.74, 34.73], [-0.66, 0.83, 32.51], [1.4, 8.45, 32.46], [1.38, 8.46, 30.39], [-0.72, 0.74, 30.12], [0.69, 3.56, 41.29], [-1.41, 2.86, 41.51], [-1.42, 2.86, 39.16], [0.69, 3.56, 39.21], [0.69, 3.56, 36.96], [-1.41, 2.86, 36.96], [-1.38, 2.85, 34.66], [0.7, 3.58, 34.74], [0.66, 3.52, 32.52], [-1.45, 2.86, 32.43], [-1.44, 2.83, 30.3], [0.69, 3.58, 30.09], [-3.52, 9.16, 41.29], [-5.62, 8.46, 41.51], [-5.62, 8.46, 39.16], [-3.52, 9.16, 39.21], [-3.52, 9.16, 36.96], [-5.62, 8.46, 36.96], [-5.62, 8.45, 34.68], [-3.54, 9.17, 34.73], [-3.45, 9.15, 32.52], [-5.61, 8.48, 32.46], [-5.61, 8.48, 30.39], [-3.54, 9.17, 30.11], [-6.32, 3.56, 41.29], [-4.22, 11.26, 41.51], [-4.22, 11.27, 39.16], [-6.32, 3.56, 39.21], [-6.32, 3.56, 36.96], [-4.22, 11.27, 36.96], [-4.2, 11.27, 34.68], [-6.31, 3.57, 34.75], [-6.33, 3.54, 32.51], [-4.24, 11.27, 32.46], [-4.23, 11.28, 30.39], [-6.31, 3.58, 30.22], [-4.92, 6.36, 41.29], [-7.02, 5.66, 41.51], [-7.02, 5.66, 39.16], [-4.92, 6.36, 39.21], [-4.92, 6.36, 36.96], [-7.02, 5.66, 36.96], [-7.04, 5.68, 34.66], [-4.91, 6.35, 34.75], [-4.95, 6.4, 32.51], [-6.99, 5.64, 32.43], [-6.99, 5.69, 30.29], [-4.89, 6.36, 30.23]], "largest_force_eV_per_A": 0.09}, "notes_on_the_results": {"warnings": ["Spin–orbit coupling may close or invert PbS's gap, so its edges may be out by a few tenths of an eV.", "The Fermi level has reached r²SCAN's own conduction band, whose carriers hold it back, so the barriers are less sure. The edges are read just behind the relaxed atoms.", "The comparison with measurements had no search of the whole zone, and took every spin–orbit shift from r²SCAN, so it doesn't test how the edges of PbS are found here."], "why_null": "Values of electron_barrier_eV, hole_barrier_eV and interface_dipole_eV that aren't known to be sound are left out."}, "run_times": ["structure search with the learned potential PET-MAD and D3 (188 atoms): 275 s on 16 vCPUs (AMD EPYC).", "r²SCAN+rVV10 potentials and edges of a bulk crystal in our DFT code (2 atoms): 5 s on 16 vCPUs (AMD EPYC).", "HSE06 band edges of a bulk crystal in our DFT code (2 atoms): 8 s on 16 vCPUs (AMD EPYC).", "r²SCAN+rVV10 relaxation of a slab in our DFT code, 4 runs (80 to 188 atoms): 26 to 966 s each on 16 vCPUs (AMD EPYC, Intel Xeon).", "r²SCAN+rVV10 single point of a slab in our DFT code (188 atoms): 334 s on 60 vCPUs (AMD EPYC).", "r²SCAN+rVV10 single point of a slab in our DFT code, 2 runs (80 to 108 atoms): 62 to 287 s each on 16 vCPUs (AMD EPYC).", "HSE06 band edges of PbS, at listed points and over the zone, in our DFT code (2 atoms): 9 s on 16 vCPUs (AMD EPYC).", "HSE06 band edges of PbS over the zone, without and with spin–orbit coupling, each started from r²SCAN, in our DFT code (2 atoms): 54 s on 16 vCPUs (Intel Xeon)."]}